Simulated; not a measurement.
{"formula": "La3Ir2CuIn3", "space_group": "P-62m", "property": "plasma frequency and Fermi velocity", "method": {"name": "r²SCAN", "program": "The DFT code and BoltzTraP2 26.3.1", "known_error": "In our tests on 28 metals, its plasma frequencies missed the measured ones by 13% in the median and were mostly too high, most of all in the magnets Fe and FeSn, at 1.7 and 2.6 times the measured."}, "notes": ["BoltzTraP2 interpolated the bands from 528 irreducible k-points. The sums over the Fermi surface are at 300 K, without spin–orbit coupling. The plasma frequency is Drude's, unscreened. All electrons are taken to have one mean free path λ, which isn't calculated. Correlations that make electrons heavier are left out."], "values": {"plasma_frequency_eV": 3.67, "rms_fermi_velocity_1e5_m_per_s": 4.33, "resistivity_times_mean_free_path_1e-16_ohm_m2": 17.1, "lowest_plasma_frequency_eV": 2.77, "highest_plasma_frequency_eV": 5.0, "resistivity_times_mean_free_path_along_best_axis_1e-16_ohm_m2": 9.39, "resistivity_times_mean_free_path_along_worst_axis_1e-16_ohm_m2": 28.9}, "structure": {"cell": {"a": 7.585, "c": 4.178}, "sites": [["La", "3f", 0.4205, 0, 0], ["Ir", "2d", "1/3", "2/3", 0.5], ["Cu", "1a", 0, 0, 0], ["In", "3g", 0.7588, 0, 0.5]], "relaxed_in": "r²SCAN", "starting_structure": "a guess, made by putting other elements into another crystal's structure, and relaxing or resizing it with learned potentials"}, "ground_state": {"method": "r²SCAN", "program": "dft", "energy_above_hull_meV_per_atom": 0, "magnetic_order": "none"}, "notes_on_the_results": {"notes": ["The plasma frequency is 2.77 eV in the ab plane and 5.00 along c, with a root mean square of 3.67. On their own k-mesh, these sums have 0.64 states per eV and atom at the Fermi level.", "The resistivity times λ is 28.9 × 10⁻¹⁶ Ω m² in the ab plane and 9.39 along c, with a harmonic mean of 17.1."]}, "run_times": {"this_property": ["r²SCAN single point with band energies (9 atoms, 270 k-points, bands at 42 k-points): 36 s on 4 vCPUs (AMD EPYC).", "r²SCAN single point with band energies, 6 runs (9 atoms, 270 k-points): from 17 s (bands at 108 k-points) to 41 s (bands at 528 k-points) on 16 vCPUs (AMD EPYC), summing to 3.0 min.", "BoltzTraP2, band interpolation and Boltzmann transport, 4 runs (9 atoms, 7 bands): from 7 s (42 irreducible k-points) to 10 s (528 irreducible k-points) on 4 vCPUs (AMD EPYC), summing to 31 s.", "Together these used 53 vCPU-minutes."]}}